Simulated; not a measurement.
{"property": "local vibrational modes of a defect", "host": "α-quartz SiO₂", "formula": "SiO2", "defect": "an interstitial O paired with an interstitial O", "symbol": "O_i–O_i", "charge": "+1", "space_group_of_the_host": "P3_221", "series": ["Local modes of an interstitial O paired with another defect, in α-quartz SiO₂", "Local modes of O_i–O_i in α-quartz SiO₂, by charge", "Local modes of O_i–O_i(+1) across hosts"], "method": "Every value is calculated by DFT, and not measured, in the plane-wave PAW program VASP 6.6.1, and is in the meta-GGA r²SCAN unless it's under another method's name. The cell has 72 sites, on the lattice of r²SCAN in our DFT code, with one mean-value k-point, a cutoff of 500 eV and the PAW files O_GW_new and Si. Its charge has a uniform background, and its forces no correction for that. Each run began with a rough one in PBEsol, from neutral atoms, whose mismatch in charge can set off a BRMIX warning there. The form and spin that it starts from were the lowest at this charge in HSE06, in a search of many sites, shapes and spins in our DFT code, on an earlier build, in which this charge is stable for some Fermi levels. That leaves out states whose carrier spreads into the host's bands. Such a search misses a lower form in about 4% of cases. r²SCAN relaxed that start, and moved each light atom (O#2 and O#1) by ±0.02 Å along three axes. The other force constants began as the perfect supercell's in r²SCAN, with guessed springs for new bonds. Those that a local mode needs were then calculated, by further moves along it, until at least 95% of it lay along calculated moves. That analysis is by our own code. To compare methods, the screened hybrid HSE06 and the GGAs PBEsol and RPBE were each set to relax the defect in that cell, and to move it there along the highest of those modes, up to three (only the highest of a degenerate set), allowing for a small change in their shape. All keep that one lattice. Each method's own would change its values. There is no dispersion term, spin–orbit coupling, temperature or zero-point expansion of the lattice.", "lab_check": "For modes of heavier atoms, r²SCAN passed a check against 45 measured lines in semiconductors, with none in an oxide. It found no mode for one. Its harmonic values of the rest were 2.0% off on average and 9% at worst, and its changes between defects in one host were 8% off, with the right sign in 269 of the 270 that were over 3%. HSE06 was about 2% off, and PBEsol and RPBE 3 to 4% too low. Over both H and heavier atoms, 45 isotope shifts were 4.6% off. Most of the measured lines were read in abstracts, reviews and tables, and no mode in a gap of the host's bands was among them.", "known_error": "In 95 defects in oxides, nitrides and other crystals with wide gaps, a cell of about twice this size changed local modes by 0.5% on average and 2.6% at most, but for one that relaxed otherwise. A 2×2×2 k-mesh changed those of about 120 defects by 0.2% on average and 3% at most. Harder PAW files at 950 eV changed 115 defects' modes by 0.5% on average and 7% at most. Moving every atom changed three defects' by at most 0.2%. A mode near a band's edge can count as local in one cell and not in another, and one can be missed if it's weakly localised, above all in a gap, or if it lies mostly on a displaced neighbour. Under 1,000 cm⁻¹ HSE06's values, which come from its forces, are now and then rough. ", "definitions": "A local mode here lies outside the perfect crystal's phonon bands (over 1% above their top, or in a gap and 2.5% clear of them), and has at least 30% of its kinetic energy on the light atoms and their neighbours. The defect's other atoms may have modes of their own, which are given apart, and only where they were calculated and lie over 2% above the bands. The point group is that of the atoms within about 3 Å of the defect, to 0.05 Å. Modes that it makes degenerate are given as one, at their mean, since the cell's shape and its k-points can split them, and can lower the point group too. Wavenumbers are harmonic unless they're called anharmonic, and are for each element's commonest isotope. Whether a mode shows in infrared absorption or Raman scattering isn't calculated. A light atom's force constants and own wavenumbers are with every other atom held, along its three principal axes, and aren't lines of a spectrum. Its quartiles are those of the wavenumbers among which its kinetic energy along that axis is shared once all atoms move. Inside the host's bands these are rough, since they rest mostly on the perfect crystal's force constants, and are no sharp lines. A small v is a vacancy.", "structure_in_r²SCAN": {"shape": "One O lies between the sites, with 1 O at 1.16 Å. One O lies between the sites, with 1 O at 1.16 Å. Those two atoms are 1.16 Å apart.", "point_group": "C1, but within 0.15 Å of C2", "atoms_Å": {"O#1": "0.000 0.000 0.000", "O#2": "-0.443 -0.274 1.041"}, "largest_force_left_eV/Å": 0.009}, "electrons_in_r²SCAN": {"net_spin_μB": 1, "moments_in_the_atoms'_spheres_μB": {"O#1": 0.46, "O#2": 0.45}, "least_gap_within_one_spin_at_the_k_point_eV": 1.2, "energies_of_other_net_spins_above_it_unrelaxed_eV": {"3 μB": 1.7}}, "top_of_the_host's_phonon_bands_in_r²SCAN": "1226 cm⁻¹, from the force constants of a perfect cell of 144 sites. Those lack the long-range field of the longest longitudinal optical waves, which may lie higher, or in a gap. Without that field a gap among the optical bands can also close, and a mode in it then isn't listed.", "local_modes": [{"r²SCAN_wavenumber_cm⁻¹": 1708, "degeneracy": 1, "lies": "39% above the host's phonon bands", "motion": "It mainly stretches O#1–O#2.", "shares_of_its_kinetic_energy": {"O#1": 0.5, "O#2": 0.5}, "moves_for_a_longest_of_1": {"O#1": "0.38 0.23 -0.90", "O#2": "-0.38 -0.24 0.89"}, "changes_of_bonds_with_those_moves": {"O#1–O#2": 2.0}, "direction_of_O#2's_move": "27° from the c axis", "isotopes_in_r²SCAN": [{"change": "¹⁸O in place of ¹⁶O at O#2 and O#1", "wavenumber_cm⁻¹": 1611, "shift_cm⁻¹": -97.7}], "by_method_cm⁻¹": {"r²SCAN": 1708, "HSE06": 1881, "PBEsol": 1666, "RPBE": 1633}, "methods'_range_as_%_of_their_mean": 14.4}], "light_atoms_in_r²SCAN": [{"atom": "O#2", "neighbours_Å": {"O#1": 1.164}, "principal_axes": [{"axis": "-0.38 -0.24 0.89", "force_constant_eV/Å²": 86.6, "own_wavenumber_cm⁻¹": 1213, "quartiles_cm⁻¹": [150, 740, 1710]}, {"axis": "-0.69 -0.57 -0.45", "force_constant_eV/Å²": 10.5, "own_wavenumber_cm⁻¹": 423, "quartiles_cm⁻¹": [340, 410, 510]}, {"axis": "-0.61 0.79 -0.05", "force_constant_eV/Å²": 2.65, "own_wavenumber_cm⁻¹": 212, "quartiles_cm⁻¹": [180, 220, 230]}]}, {"atom": "O#1", "neighbours_Å": {"O#2": 1.164}, "principal_axes": [{"axis": "-0.38 -0.23 0.89", "force_constant_eV/Å²": 86.6, "own_wavenumber_cm⁻¹": 1214, "quartiles_cm⁻¹": [150, 810, 1710]}, {"axis": "-0.85 -0.29 -0.44", "force_constant_eV/Å²": 9.77, "own_wavenumber_cm⁻¹": 407, "quartiles_cm⁻¹": [340, 380, 470]}, {"axis": "-0.36 0.93 0.09", "force_constant_eV/Å²": 2.78, "own_wavenumber_cm⁻¹": 218, "quartiles_cm⁻¹": [170, 210, 250]}]}], "bonds_by_method_Å": {"O#1–O#2": {"r²SCAN": 1.164, "HSE06": 1.139, "PBEsol": 1.176, "RPBE": 1.182}}, "host_crystal": {"primitive_cell_Å": ["4.9192 0.0000 0.0000", "-2.4596 4.2602 0.0000", "0.0000 0.0000 5.4160"], "supercell_matrices": {"72 sites": [[-1, -2, -1], [1, 2, -1], [2, 0, -1]]}}, "run_times": ["r²SCAN relaxation, force constants and local modes, in VASP, in the small cell (74 atoms): 3,872 s on 16 vCPUs (Intel Xeon).", "HSE06 relaxation and displacements, in VASP, in the small cell (74 atoms): 4,260 s on 32 vCPUs (Intel Xeon).", "PBEsol relaxation and displacements, in VASP, in the small cell (74 atoms): 874 s on 16 vCPUs (Intel Xeon).", "RPBE relaxation and displacements, in VASP, in the small cell (74 atoms): 819 s on 16 vCPUs (AMD EPYC).", "r²SCAN single point at another spin, in VASP, in the small cell (74 atoms): 150 s on 16 vCPUs (AMD EPYC)."]}